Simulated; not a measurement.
{"formula": "La6ZnGe2S14", "space_group": "P3", "property": "surface energy and band edges", "of": {"face": "(0 0 0 1)", "terminations": ["Ge, with 3 S (out of 4 S) at 0.87 Å and La3S3 at 2.45 Å beneath it as cut", "S (out of 4 S), with 3 La at 1.24 Å beneath it as cut"]}, "method": {"name": "r²SCAN on a slab", "program": "dft"}, "notes": ["The cut isn't flat, but goes round some atoms.", "The cut breaks 9.7 La–S (3.07 to 3.26 Å) and 2.1 Ge–S (2.18 Å) bonds per nm², for the two new faces together.", "The slab's two sides differ, so its energy and stress are their means, and any pair of numbers is in the order of the terminations.", "The slab is bare and stoichiometric. A learned potential (PET-OMat) chose its cut.", "The remaining notes are on the crystal's structure and ground state.", "The gap in r²SCAN is typically 20 to 30% too narrow, by our tests."], "caution": "Some of these results are doubtful; see the notes after them.", "structure": {"cell": {"a": 10.365, "c": 5.853}, "sites": [["La", "3d", 0.125, 0.3547, 0], ["La", "3d", 0.357, 0.2301, 0.4952], ["Zn", "1a", 0, 0, 0.7433], ["Ge", "1b", "1/3", "2/3", 0.4188], ["Ge", "1c", "2/3", "1/3", 0.91], ["S", "1b", "1/3", "2/3", 0.7905], ["S", "1c", "2/3", "1/3", 0.2827], ["S", "3d", 0.0868, 0.2418, 0.5277], ["S", "3d", 0.1082, 0.5868, 0.2696], ["S", "3d", 0.2442, 0.159, 1.0015], ["S", "3d", 0.522, 0.1077, 0.7632]], "relaxed_in": "r²SCAN", "starting_structure": "a guess, made by putting other elements into another crystal's structure, and relaxing or resizing it with learned potentials", "slab": {"atoms": 69, "thickness_A": 17.6, "surface_cell": {"a": 10.36, "b": 10.36, "gamma": 120.0}}}, "values": {"mean_surface_energy_J_per_m2": null, "ionisation_energy_eV": null, "electron_affinity_eV": null}, "ground_state": {"method": "r²SCAN", "program": "dft", "energy_above_hull_meV_per_atom": 0, "magnetic_order": "none"}, "notes_on_the_results": {"notes": ["As cut, the slab has an electric field inside, from a polar cut or from charge that passes between its sides, and it wasn't relaxed. Another termination of this face needn't have one. Such a field tilts a slab's levels, and makes its energy depend on its thickness. So its figures are unreliable, and none is given as a value."], "on_the_method": {"known_error": "None applies, since it gives no value."}}, "run_times": {"this_property": ["The learned potential PET-OMat, first guess at the structure, which DFT may not use (23 atoms): 17 s on 4 vCPUs (AMD EPYC).", "The learned potential PET-OMat, screening and relaxations of candidate slabs, 5 runs (at most 128 atoms): from 62 s (1 face) to 5.7 min (13 faces) on 16 vCPUs, summing to 14 min.", "r²SCAN single point, 28 runs: from 14 s (46 atoms, 8 k-points, cell with vacuum) to 10 min (115 atoms, 30 k-points, cell with vacuum) on 16 vCPUs, summing to 75 min.", "r²SCAN single point, 5 runs (23 atoms): from 20 s (20 k-points) to 53 s (40 k-points) on 4 vCPUs (AMD EPYC), summing to 2.9 min.", "r²SCAN single point (138 atoms, 30 k-points, cell with vacuum): 10 min on 32 vCPUs (AMD EPYC).", "r²SCAN relaxation in a fixed cell, 6 runs (cell with vacuum): from 29 s (46 atoms, 6 k-points, 5 steps) to 4.0 min (138 atoms, 4 k-points, 6 steps) on 16 vCPUs (AMD EPYC), summing to 8.5 min.", "r²SCAN single point with band energies, 3 runs (cell with vacuum): from 89 s (69 atoms, 8 k-points, bands at 22 k-points) to 10 min (138 atoms, 4 k-points, bands at 14 k-points) on 16 vCPUs, summing to 14 min.", "r²SCAN single point with band energies, 2 runs (23 atoms, bands at 1 k-point): 20 s (16 k-points) and 23 s (24 k-points) on 4 vCPUs (AMD EPYC).", "HSE06 single point with band energies (23 atoms, 24 k-points, bands at 3 k-points): 87 s on 16 vCPUs (AMD EPYC).", "HSE06 single point, 2 runs (cell with vacuum): 1.7 min (46 atoms, 3 k-points) and 7.6 min (92 atoms, 4 k-points) on 16 vCPUs (AMD EPYC).", "Together these used 39 vCPU-hours.", "These runs were for 8 cuts of its faces together."]}}